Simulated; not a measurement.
{"series": "Thermal ALD from NiCp(NO) and SiHCl3 and then H2", "what_changes": "the film or its face", "about": "These values are gathered from the members' own records, and the series may have further members that aren't given here. A pair of members is compared in the methods that have both. The methods disagree on it if two put it in opposite orders, each by more than any stated margin, and it's otherwise too close to tell if one is within that margin. Signs are counted likewise. A percentage is null where the mean size is within the margin. Agreement between methods doesn't show that they're right.", "quantities": [{"quantity": "the lowest temperature at which the precursor by itself goes on depositing its metal, or a carbide, nitride, oxide or phosphide of it, in K", "methods_and_checks": ["Our own mean-field simulations of thermal ALD on one face of the film, every 25 °C from 50 to 650 °C, with rate constants from plane-wave DFT: rev-vdW-DF2's structures and vibrations, and each functional's single points. Doses are 10 Pa of the precursor for 2 s and 100 Pa of each co-reactant for 10 s. optB88-vdW is close kin to rev-vdW-DF2, and RPBE has no dispersion, which can give a molecule a false barrier to landing. The model has only the film's own surface and buries free carbon only where a quantity says so, so it can miss the decomposition that ends a real window. It assumes that by-products never return, so that an uphill cycle can run, that a dose of Si or B limits itself, and that just one layer of a compound film can react in a cycle, and mixes freely. It also assumes that H and a co-reactant's own species don't crowd the precursor's, though in DFT's layers they do. Many windows rest on that, so a note gives rev-vdW-DF2's value with shared crowding where it differs. Each cycle has its own list of steps, whose choice can change a carbon-bearing precursor's growth hundreds of times, and decide whether there is any. A full layer can jam, since a step's products need their whole size in it, which can give a false lack of growth. Growth can be very sensitive to those sizes: making one residue 7% smaller cut one cycle's a hundredfold, and giving fragments that differ only in H their own sizes, in place of one, moved some onsets by over 200 K, in several functionals alike. Growth counts as the film's where it's near its composition, the precursor doesn't go on depositing with its residues, and no one foreign solid stays favoured, with over one atom a nm² of its foreign elements on the face, through all the doses (in unlimited growth, the precursor's) of the last cycle, or of most of the last ones where they swing. One usually is after some dose, so a real film may be impure. Growth doesn't count as self-limited where a longer dose of the precursor, or of a co-reactant with Al or Zn, was found to raise the deposit steeply, to several layers. All four functionals put every checked deposition from a halide, a carbonyl or RuO4 too far uphill, by about half of its enthalpy's mean size, so a lack of growth, or etching, may be false even where they agree. This model missed our pass mark against published processes (70% of each outcome right, and temperatures within 50 K, better than guessing their median and 75% in order). So did an earlier version, whose cases guided its changes. It ran at its own doses, on flat faces, and is fitted to no case, but wasn't built blind to any. Growth counted, self-limited or not, at any temperature that the paper tried, unless one foreign solid stayed favoured. The figures are rev-vdW-DF2's. Its new cases are too few for a pass. Of 6 processes that grew the metal, it grew it in 3, but all of those are just old cases with one more dose. In 6 that grew an oxide or a nitride, it grew no metal, but nothing else either. For 7 precursors, its temperatures of decomposition were a mean 219 K from the published ones (42% of the absolute temperature; +162 K with its sign), or 120 K (23%; +40 K) if their carbon can become graphite, against 85 K for guessing their median. Many of the published ones are only upper bounds, and one is disputed. On the old cases, which are no test of the changes, it grew the metal in 19 of the 24 that did (RPBE in 4, and rev-vdW-DF2 in 2 if every adsorbate crowds every other), and wrongly in 3 of the 11 that didn't. It was off by 78 K (16%; +58 K) in 18 lowest reported temperatures of growth, against 47 K for guessing, and by 267 K (50%; +255 K) in 8 of decomposition, or 126 K (24%; +37 K) with graphite, against 86 K. Temperatures outside 50 to 650 °C count as those ends, and without graphite 9 of the 15 precursors didn't decompose below 650 °C. Most of the processes that grew the metal burn the ligands of Ru, Rh or Ir, and none confirms the model's growth from a chloride, or of a silicide or an aluminide. The model also missed our pass mark on published processes for Co, Cu, Ni, Pt, W and four nitrides, with no silicide or aluminide among them. They were listed beforehand, but the model was then changed after runs on closely related cycles, and a few weren't calculated. In rev-vdW-DF2 it grew the metal in 13 of 15 that did (7 if every adsorbate crowds every other, and 4 in RPBE), though two of those were only a Cu precursor's own decomposition. The count stayed at 13 until more of nitrogen's steps were added, which made it 14, but that came after these results had been seen, so the gain is no test. It grew the metal in just 2 of 12 more that had been set aside as poorer tests. It grew a conducting nitride in 2 of 10 that did, and only from 450 °C. Of 28 that gave an oxide, another nitride or nothing, it wrongly grew the conductor in 11 (4 with that crowding), and nothing in 14. With O₂ or O₃ as the only co-reactant, all 12 processes of Co, Cu, Ni and W really gave oxides, but it gave the metal in 7. It was off by a mean 122 K (23% of the absolute temperature; +89 K with its sign) in 11 lowest reported temperatures of growth, most of all on the nitrides, against 79 K for guessing their median. In 11 temperatures of decomposition, many only bounds and none on Cu or Ni, it was off by 264 K (51%; +264 K), or 135 K (26%; +84 K) with graphite, against 66 K. Those figures count as 650 °C the 2 that didn't grow below that, and the 7 that didn't decompose (1 with graphite)."], "members": [{"member": "NiSi(010)", "note": "With shared crowding, 848 K. Any metal from the precursor by itself grows at this compound face's rates, though it would soon cover the face, so such growth may be false. The precursor's carbon has no sink in the model's main runs, so any that stays shuts the face, and limits the growth by assumption. A lack of deposition by the precursor alone, or a window's upper end, is therefore no sign that it's stable. In the other limit, if its carbon can also become graphite with no barrier, which may be too easy, the precursor alone still stops up to 650 °C in rev-vdW-DF2. Other residues, or fragments that don't reach bare C, can still shut the face, so that is no sign of stability either. Near or below the simulated amounts of Ni* and O*, DFT's layers rebuild the face or react, so their saturation is unsure, and a real face may go on reacting.", "rev-vdW-DF2": 823.0, "r²SCAN+rVV10": 873.0, "optB88-vdW": 823.0, "RPBE": 823.0}, {"member": "NiSi(111)", "note": "No temperature can be given in rev-vdW-DF2, r²SCAN+rVV10, optB88-vdW and RPBE. With shared crowding, 823 K. The precursor's carbon has no sink in the model's main runs, so any that stays shuts the face, and limits the growth by assumption. A lack of deposition by the precursor alone, or a window's upper end, is therefore no sign that it's stable. In the other limit, if its carbon can also become graphite with no barrier, which may be too easy, the precursor alone still stops up to 650 °C in rev-vdW-DF2. Other residues, or fragments that don't reach bare C, can still shut the face, so that is no sign of stability either. Near or below the simulated amounts of N* and O*, DFT's layers rebuild the face or react, so their saturation is unsure, and a real face may go on reacting."}, {"member": "NiSi₂(111)", "note": "No temperature can be given in r²SCAN+rVV10, optB88-vdW and RPBE. Any metal from the precursor by itself grows at this compound face's rates, though it would soon cover the face, so such growth may be false. The precursor's carbon has no sink in the model's main runs, so any that stays shuts the face, and limits the growth by assumption. A lack of deposition by the precursor alone, or a window's upper end, is therefore no sign that it's stable. In the other limit, if its carbon can also become graphite with no barrier, which may be too easy, the precursor alone still stops up to 650 °C in rev-vdW-DF2. Other residues, or fragments that don't reach bare C, can still shut the face, so that is no sign of stability either. Near or below the simulated amounts of N* and O*, DFT's layers rebuild the face or react, so their saturation is unsure, and a real face may go on reacting.", "rev-vdW-DF2": 923.0}, {"member": "δ-Ni₂Si(100)", "note": "No temperature can be given in rev-vdW-DF2, r²SCAN+rVV10, optB88-vdW and RPBE. With shared crowding, 798 K. As the precursor lands, a ligand already lets go of much of its hold on the metal, so its binding includes that, and its first barriers aren't those of the whole molecule. Whether a search finds such a form is partly chance, and can make similar precursors' binding differ by over 2 eV. The precursor's carbon has no sink in the model's main runs, so any that stays shuts the face, and limits the growth by assumption. A lack of deposition by the precursor alone, or a window's upper end, is therefore no sign that it's stable. In the other limit, if its carbon can also become graphite with no barrier, which may be too easy, the precursor alone first goes on depositing at 475 °C in rev-vdW-DF2. Only bare C atoms and chains become graphite, so any other fragments can jam the face, and delay that by over 100 K."}]}, {"quantity": "the lowest temperature at which one dose of the precursor by itself leaves a C atom a nm² in broken ligands, in K", "methods_and_checks": ["Our own mean-field simulations of thermal ALD on one face of the film, every 25 °C from 50 to 650 °C, with rate constants from plane-wave DFT: rev-vdW-DF2's structures and vibrations, and each functional's single points. Doses are 10 Pa of the precursor for 2 s and 100 Pa of each co-reactant for 10 s. optB88-vdW is close kin to rev-vdW-DF2, and RPBE has no dispersion, which can give a molecule a false barrier to landing. The model has only the film's own surface and buries free carbon only where a quantity says so, so it can miss the decomposition that ends a real window. It assumes that by-products never return, so that an uphill cycle can run, that a dose of Si or B limits itself, and that just one layer of a compound film can react in a cycle, and mixes freely. It also assumes that H and a co-reactant's own species don't crowd the precursor's, though in DFT's layers they do. Many windows rest on that, so a note gives rev-vdW-DF2's value with shared crowding where it differs. Each cycle has its own list of steps, whose choice can change a carbon-bearing precursor's growth hundreds of times, and decide whether there is any. A full layer can jam, since a step's products need their whole size in it, which can give a false lack of growth. Growth can be very sensitive to those sizes: making one residue 7% smaller cut one cycle's a hundredfold, and giving fragments that differ only in H their own sizes, in place of one, moved some onsets by over 200 K, in several functionals alike. Growth counts as the film's where it's near its composition, the precursor doesn't go on depositing with its residues, and no one foreign solid stays favoured, with over one atom a nm² of its foreign elements on the face, through all the doses (in unlimited growth, the precursor's) of the last cycle, or of most of the last ones where they swing. One usually is after some dose, so a real film may be impure. Growth doesn't count as self-limited where a longer dose of the precursor, or of a co-reactant with Al or Zn, was found to raise the deposit steeply, to several layers. All four functionals put every checked deposition from a halide, a carbonyl or RuO4 too far uphill, by about half of its enthalpy's mean size, so a lack of growth, or etching, may be false even where they agree. This model missed our pass mark against published processes (70% of each outcome right, and temperatures within 50 K, better than guessing their median and 75% in order). So did an earlier version, whose cases guided its changes. It ran at its own doses, on flat faces, and is fitted to no case, but wasn't built blind to any. Growth counted, self-limited or not, at any temperature that the paper tried, unless one foreign solid stayed favoured. The figures are rev-vdW-DF2's. Its new cases are too few for a pass. Of 6 processes that grew the metal, it grew it in 3, but all of those are just old cases with one more dose. In 6 that grew an oxide or a nitride, it grew no metal, but nothing else either. For 7 precursors, its temperatures of decomposition were a mean 219 K from the published ones (42% of the absolute temperature; +162 K with its sign), or 120 K (23%; +40 K) if their carbon can become graphite, against 85 K for guessing their median. Many of the published ones are only upper bounds, and one is disputed. On the old cases, which are no test of the changes, it grew the metal in 19 of the 24 that did (RPBE in 4, and rev-vdW-DF2 in 2 if every adsorbate crowds every other), and wrongly in 3 of the 11 that didn't. It was off by 78 K (16%; +58 K) in 18 lowest reported temperatures of growth, against 47 K for guessing, and by 267 K (50%; +255 K) in 8 of decomposition, or 126 K (24%; +37 K) with graphite, against 86 K. Temperatures outside 50 to 650 °C count as those ends, and without graphite 9 of the 15 precursors didn't decompose below 650 °C. Most of the processes that grew the metal burn the ligands of Ru, Rh or Ir, and none confirms the model's growth from a chloride, or of a silicide or an aluminide. The model also missed our pass mark on published processes for Co, Cu, Ni, Pt, W and four nitrides, with no silicide or aluminide among them. They were listed beforehand, but the model was then changed after runs on closely related cycles, and a few weren't calculated. In rev-vdW-DF2 it grew the metal in 13 of 15 that did (7 if every adsorbate crowds every other, and 4 in RPBE), though two of those were only a Cu precursor's own decomposition. The count stayed at 13 until more of nitrogen's steps were added, which made it 14, but that came after these results had been seen, so the gain is no test. It grew the metal in just 2 of 12 more that had been set aside as poorer tests. It grew a conducting nitride in 2 of 10 that did, and only from 450 °C. Of 28 that gave an oxide, another nitride or nothing, it wrongly grew the conductor in 11 (4 with that crowding), and nothing in 14. With O₂ or O₃ as the only co-reactant, all 12 processes of Co, Cu, Ni and W really gave oxides, but it gave the metal in 7. It was off by a mean 122 K (23% of the absolute temperature; +89 K with its sign) in 11 lowest reported temperatures of growth, most of all on the nitrides, against 79 K for guessing their median. In 11 temperatures of decomposition, many only bounds and none on Cu or Ni, it was off by 264 K (51%; +264 K), or 135 K (26%; +84 K) with graphite, against 66 K. Those figures count as 650 °C the 2 that didn't grow below that, and the 7 that didn't decompose (1 with graphite)."], "members": [{"member": "NiSi(010)", "note": "Perhaps lower in rev-vdW-DF2, r²SCAN+rVV10, optB88-vdW and RPBE. With shared crowding, 498 K. Any metal from the precursor by itself grows at this compound face's rates, though it would soon cover the face, so such growth may be false. The precursor's carbon has no sink in the model's main runs, so any that stays shuts the face, and limits the growth by assumption. A lack of deposition by the precursor alone, or a window's upper end, is therefore no sign that it's stable. In the other limit, if its carbon can also become graphite with no barrier, which may be too easy, the precursor alone still stops up to 650 °C in rev-vdW-DF2. Other residues, or fragments that don't reach bare C, can still shut the face, so that is no sign of stability either. Near or below the simulated amounts of Ni* and O*, DFT's layers rebuild the face or react, so their saturation is unsure, and a real face may go on reacting.", "rev-vdW-DF2": 323.0, "r²SCAN+rVV10": 323.0, "optB88-vdW": 323.0, "RPBE": 323.0}, {"member": "NiSi(111)", "note": "With shared crowding, 548 K. The precursor's carbon has no sink in the model's main runs, so any that stays shuts the face, and limits the growth by assumption. A lack of deposition by the precursor alone, or a window's upper end, is therefore no sign that it's stable. In the other limit, if its carbon can also become graphite with no barrier, which may be too easy, the precursor alone still stops up to 650 °C in rev-vdW-DF2. Other residues, or fragments that don't reach bare C, can still shut the face, so that is no sign of stability either. Near or below the simulated amounts of N* and O*, DFT's layers rebuild the face or react, so their saturation is unsure, and a real face may go on reacting.", "rev-vdW-DF2": 373.0, "r²SCAN+rVV10": 373.0, "optB88-vdW": 373.0, "RPBE": 448.0}, {"member": "NiSi₂(111)", "note": "Perhaps lower in rev-vdW-DF2, r²SCAN+rVV10 and optB88-vdW. With shared crowding, 498 K. Any metal from the precursor by itself grows at this compound face's rates, though it would soon cover the face, so such growth may be false. The precursor's carbon has no sink in the model's main runs, so any that stays shuts the face, and limits the growth by assumption. A lack of deposition by the precursor alone, or a window's upper end, is therefore no sign that it's stable. In the other limit, if its carbon can also become graphite with no barrier, which may be too easy, the precursor alone still stops up to 650 °C in rev-vdW-DF2. Other residues, or fragments that don't reach bare C, can still shut the face, so that is no sign of stability either. Near or below the simulated amounts of N* and O*, DFT's layers rebuild the face or react, so their saturation is unsure, and a real face may go on reacting.", "rev-vdW-DF2": 323.0, "r²SCAN+rVV10": 323.0, "optB88-vdW": 323.0, "RPBE": 548.0}, {"member": "δ-Ni₂Si(100)", "note": "With shared crowding, 473 K. As the precursor lands, a ligand already lets go of much of its hold on the metal, so its binding includes that, and its first barriers aren't those of the whole molecule. Whether a search finds such a form is partly chance, and can make similar precursors' binding differ by over 2 eV. The precursor's carbon has no sink in the model's main runs, so any that stays shuts the face, and limits the growth by assumption. A lack of deposition by the precursor alone, or a window's upper end, is therefore no sign that it's stable. In the other limit, if its carbon can also become graphite with no barrier, which may be too easy, the precursor alone first goes on depositing at 475 °C in rev-vdW-DF2. Only bare C atoms and chains become graphite, so any other fragments can jam the face, and delay that by over 100 K.", "rev-vdW-DF2": 398.0, "r²SCAN+rVV10": 423.0, "optB88-vdW": 373.0, "RPBE": 373.0}], "agreement": {"margin": 25.0, "all methods but RPBE": {"on_each_member's_sign": {"agree": 4, "disagree": 0}, "on_each_pair's_order": {"agree": 4, "disagree": 0, "too_close_to_tell": 2}}, "all methods": {"on_each_member's_sign": {"agree": 4, "disagree": 0}, "on_each_pair's_order": {"agree": 2, "disagree": 3, "too_close_to_tell": 1}}, "r²SCAN+rVV10 against rev-vdW-DF2": {"on_each_member's_sign": {"agree": 4, "disagree": 0}, "on_each_pair's_order": {"agree": 4, "disagree": 0, "too_close_to_tell": 2}, "mean_difference": 6.25, "mean_absolute_difference_as_percent_of_the_mean_size": 1.8, "mean_absolute_difference_in_changes_between_members_as_percent_of_their_mean_size": 27.3}, "optB88-vdW against rev-vdW-DF2": {"on_each_member's_sign": {"agree": 4, "disagree": 0}, "on_each_pair's_order": {"agree": 4, "disagree": 0, "too_close_to_tell": 2}, "mean_difference": -6.25, "mean_absolute_difference_as_percent_of_the_mean_size": 1.8, "mean_absolute_difference_in_changes_between_members_as_percent_of_their_mean_size": 27.3}, "RPBE against rev-vdW-DF2": {"on_each_member's_sign": {"agree": 4, "disagree": 0}, "on_each_pair's_order": {"agree": 2, "disagree": 2, "too_close_to_tell": 2}, "mean_difference": 68.8, "mean_absolute_difference_as_percent_of_the_mean_size": 22.9, "mean_absolute_difference_in_changes_between_members_as_percent_of_their_mean_size": 300.0}}}, {"quantity": "the lowest temperature at which the precursor by itself goes on depositing if its carbon can also become graphite with no barrier, in K", "methods_and_checks": ["Our own mean-field simulations of thermal ALD on one face of the film, every 25 °C from 50 to 650 °C, with rate constants from plane-wave DFT: rev-vdW-DF2's structures and vibrations, and each functional's single points. Doses are 10 Pa of the precursor for 2 s and 100 Pa of each co-reactant for 10 s. optB88-vdW is close kin to rev-vdW-DF2, and RPBE has no dispersion, which can give a molecule a false barrier to landing. The model has only the film's own surface and buries free carbon only where a quantity says so, so it can miss the decomposition that ends a real window. It assumes that by-products never return, so that an uphill cycle can run, that a dose of Si or B limits itself, and that just one layer of a compound film can react in a cycle, and mixes freely. It also assumes that H and a co-reactant's own species don't crowd the precursor's, though in DFT's layers they do. Many windows rest on that, so a note gives rev-vdW-DF2's value with shared crowding where it differs. Each cycle has its own list of steps, whose choice can change a carbon-bearing precursor's growth hundreds of times, and decide whether there is any. A full layer can jam, since a step's products need their whole size in it, which can give a false lack of growth. Growth can be very sensitive to those sizes: making one residue 7% smaller cut one cycle's a hundredfold, and giving fragments that differ only in H their own sizes, in place of one, moved some onsets by over 200 K, in several functionals alike. Growth counts as the film's where it's near its composition, the precursor doesn't go on depositing with its residues, and no one foreign solid stays favoured, with over one atom a nm² of its foreign elements on the face, through all the doses (in unlimited growth, the precursor's) of the last cycle, or of most of the last ones where they swing. One usually is after some dose, so a real film may be impure. Growth doesn't count as self-limited where a longer dose of the precursor, or of a co-reactant with Al or Zn, was found to raise the deposit steeply, to several layers. All four functionals put every checked deposition from a halide, a carbonyl or RuO4 too far uphill, by about half of its enthalpy's mean size, so a lack of growth, or etching, may be false even where they agree. This model missed our pass mark against published processes (70% of each outcome right, and temperatures within 50 K, better than guessing their median and 75% in order). So did an earlier version, whose cases guided its changes. It ran at its own doses, on flat faces, and is fitted to no case, but wasn't built blind to any. Growth counted, self-limited or not, at any temperature that the paper tried, unless one foreign solid stayed favoured. The figures are rev-vdW-DF2's. Its new cases are too few for a pass. Of 6 processes that grew the metal, it grew it in 3, but all of those are just old cases with one more dose. In 6 that grew an oxide or a nitride, it grew no metal, but nothing else either. For 7 precursors, its temperatures of decomposition were a mean 219 K from the published ones (42% of the absolute temperature; +162 K with its sign), or 120 K (23%; +40 K) if their carbon can become graphite, against 85 K for guessing their median. Many of the published ones are only upper bounds, and one is disputed. On the old cases, which are no test of the changes, it grew the metal in 19 of the 24 that did (RPBE in 4, and rev-vdW-DF2 in 2 if every adsorbate crowds every other), and wrongly in 3 of the 11 that didn't. It was off by 78 K (16%; +58 K) in 18 lowest reported temperatures of growth, against 47 K for guessing, and by 267 K (50%; +255 K) in 8 of decomposition, or 126 K (24%; +37 K) with graphite, against 86 K. Temperatures outside 50 to 650 °C count as those ends, and without graphite 9 of the 15 precursors didn't decompose below 650 °C. Most of the processes that grew the metal burn the ligands of Ru, Rh or Ir, and none confirms the model's growth from a chloride, or of a silicide or an aluminide. The model also missed our pass mark on published processes for Co, Cu, Ni, Pt, W and four nitrides, with no silicide or aluminide among them. They were listed beforehand, but the model was then changed after runs on closely related cycles, and a few weren't calculated. In rev-vdW-DF2 it grew the metal in 13 of 15 that did (7 if every adsorbate crowds every other, and 4 in RPBE), though two of those were only a Cu precursor's own decomposition. The count stayed at 13 until more of nitrogen's steps were added, which made it 14, but that came after these results had been seen, so the gain is no test. It grew the metal in just 2 of 12 more that had been set aside as poorer tests. It grew a conducting nitride in 2 of 10 that did, and only from 450 °C. Of 28 that gave an oxide, another nitride or nothing, it wrongly grew the conductor in 11 (4 with that crowding), and nothing in 14. With O₂ or O₃ as the only co-reactant, all 12 processes of Co, Cu, Ni and W really gave oxides, but it gave the metal in 7. It was off by a mean 122 K (23% of the absolute temperature; +89 K with its sign) in 11 lowest reported temperatures of growth, most of all on the nitrides, against 79 K for guessing their median. In 11 temperatures of decomposition, many only bounds and none on Cu or Ni, it was off by 264 K (51%; +264 K), or 135 K (26%; +84 K) with graphite, against 66 K. Those figures count as 650 °C the 2 that didn't grow below that, and the 7 that didn't decompose (1 with graphite)."], "members": [{"member": "NiSi(010)", "note": "No temperature can be given in rev-vdW-DF2, r²SCAN+rVV10, optB88-vdW and RPBE. Any metal from the precursor by itself grows at this compound face's rates, though it would soon cover the face, so such growth may be false. The precursor's carbon has no sink in the model's main runs, so any that stays shuts the face, and limits the growth by assumption. A lack of deposition by the precursor alone, or a window's upper end, is therefore no sign that it's stable. In the other limit, if its carbon can also become graphite with no barrier, which may be too easy, the precursor alone still stops up to 650 °C in rev-vdW-DF2. Other residues, or fragments that don't reach bare C, can still shut the face, so that is no sign of stability either. Near or below the simulated amounts of Ni* and O*, DFT's layers rebuild the face or react, so their saturation is unsure, and a real face may go on reacting."}, {"member": "NiSi(111)", "note": "No temperature can be given in rev-vdW-DF2, r²SCAN+rVV10, optB88-vdW and RPBE. With shared crowding, 798 K. The precursor's carbon has no sink in the model's main runs, so any that stays shuts the face, and limits the growth by assumption. A lack of deposition by the precursor alone, or a window's upper end, is therefore no sign that it's stable. In the other limit, if its carbon can also become graphite with no barrier, which may be too easy, the precursor alone still stops up to 650 °C in rev-vdW-DF2. Other residues, or fragments that don't reach bare C, can still shut the face, so that is no sign of stability either. Near or below the simulated amounts of N* and O*, DFT's layers rebuild the face or react, so their saturation is unsure, and a real face may go on reacting."}, {"member": "NiSi₂(111)", "note": "No temperature can be given in rev-vdW-DF2, optB88-vdW and RPBE. With shared crowding, 898 K. Any metal from the precursor by itself grows at this compound face's rates, though it would soon cover the face, so such growth may be false. The precursor's carbon has no sink in the model's main runs, so any that stays shuts the face, and limits the growth by assumption. A lack of deposition by the precursor alone, or a window's upper end, is therefore no sign that it's stable. In the other limit, if its carbon can also become graphite with no barrier, which may be too easy, the precursor alone still stops up to 650 °C in rev-vdW-DF2. Other residues, or fragments that don't reach bare C, can still shut the face, so that is no sign of stability either. Near or below the simulated amounts of N* and O*, DFT's layers rebuild the face or react, so their saturation is unsure, and a real face may go on reacting.", "r²SCAN+rVV10": 923.0}, {"member": "δ-Ni₂Si(100)", "note": "With shared crowding, 723 K. As the precursor lands, a ligand already lets go of much of its hold on the metal, so its binding includes that, and its first barriers aren't those of the whole molecule. Whether a search finds such a form is partly chance, and can make similar precursors' binding differ by over 2 eV. The precursor's carbon has no sink in the model's main runs, so any that stays shuts the face, and limits the growth by assumption. A lack of deposition by the precursor alone, or a window's upper end, is therefore no sign that it's stable. In the other limit, if its carbon can also become graphite with no barrier, which may be too easy, the precursor alone first goes on depositing at 475 °C in rev-vdW-DF2. Only bare C atoms and chains become graphite, so any other fragments can jam the face, and delay that by over 100 K.", "rev-vdW-DF2": 748.0, "r²SCAN+rVV10": 748.0, "optB88-vdW": 748.0, "RPBE": 698.0}]}, {"quantity": "the width of the film's window of self-limited growth up to 400 °C, in K (25 for each temperature in it)", "methods_and_checks": ["Our own mean-field simulations of thermal ALD on one face of the film, every 25 °C from 50 to 650 °C, with rate constants from plane-wave DFT: rev-vdW-DF2's structures and vibrations, and each functional's single points. Doses are 10 Pa of the precursor for 2 s and 100 Pa of each co-reactant for 10 s. optB88-vdW is close kin to rev-vdW-DF2, and RPBE has no dispersion, which can give a molecule a false barrier to landing. The model has only the film's own surface and buries free carbon only where a quantity says so, so it can miss the decomposition that ends a real window. It assumes that by-products never return, so that an uphill cycle can run, that a dose of Si or B limits itself, and that just one layer of a compound film can react in a cycle, and mixes freely. It also assumes that H and a co-reactant's own species don't crowd the precursor's, though in DFT's layers they do. Many windows rest on that, so a note gives rev-vdW-DF2's value with shared crowding where it differs. Each cycle has its own list of steps, whose choice can change a carbon-bearing precursor's growth hundreds of times, and decide whether there is any. A full layer can jam, since a step's products need their whole size in it, which can give a false lack of growth. Growth can be very sensitive to those sizes: making one residue 7% smaller cut one cycle's a hundredfold, and giving fragments that differ only in H their own sizes, in place of one, moved some onsets by over 200 K, in several functionals alike. Growth counts as the film's where it's near its composition, the precursor doesn't go on depositing with its residues, and no one foreign solid stays favoured, with over one atom a nm² of its foreign elements on the face, through all the doses (in unlimited growth, the precursor's) of the last cycle, or of most of the last ones where they swing. One usually is after some dose, so a real film may be impure. Growth doesn't count as self-limited where a longer dose of the precursor, or of a co-reactant with Al or Zn, was found to raise the deposit steeply, to several layers. All four functionals put every checked deposition from a halide, a carbonyl or RuO4 too far uphill, by about half of its enthalpy's mean size, so a lack of growth, or etching, may be false even where they agree. This model missed our pass mark against published processes (70% of each outcome right, and temperatures within 50 K, better than guessing their median and 75% in order). So did an earlier version, whose cases guided its changes. It ran at its own doses, on flat faces, and is fitted to no case, but wasn't built blind to any. Growth counted, self-limited or not, at any temperature that the paper tried, unless one foreign solid stayed favoured. The figures are rev-vdW-DF2's. Its new cases are too few for a pass. Of 6 processes that grew the metal, it grew it in 3, but all of those are just old cases with one more dose. In 6 that grew an oxide or a nitride, it grew no metal, but nothing else either. For 7 precursors, its temperatures of decomposition were a mean 219 K from the published ones (42% of the absolute temperature; +162 K with its sign), or 120 K (23%; +40 K) if their carbon can become graphite, against 85 K for guessing their median. Many of the published ones are only upper bounds, and one is disputed. On the old cases, which are no test of the changes, it grew the metal in 19 of the 24 that did (RPBE in 4, and rev-vdW-DF2 in 2 if every adsorbate crowds every other), and wrongly in 3 of the 11 that didn't. It was off by 78 K (16%; +58 K) in 18 lowest reported temperatures of growth, against 47 K for guessing, and by 267 K (50%; +255 K) in 8 of decomposition, or 126 K (24%; +37 K) with graphite, against 86 K. Temperatures outside 50 to 650 °C count as those ends, and without graphite 9 of the 15 precursors didn't decompose below 650 °C. Most of the processes that grew the metal burn the ligands of Ru, Rh or Ir, and none confirms the model's growth from a chloride, or of a silicide or an aluminide. The model also missed our pass mark on published processes for Co, Cu, Ni, Pt, W and four nitrides, with no silicide or aluminide among them. They were listed beforehand, but the model was then changed after runs on closely related cycles, and a few weren't calculated. In rev-vdW-DF2 it grew the metal in 13 of 15 that did (7 if every adsorbate crowds every other, and 4 in RPBE), though two of those were only a Cu precursor's own decomposition. The count stayed at 13 until more of nitrogen's steps were added, which made it 14, but that came after these results had been seen, so the gain is no test. It grew the metal in just 2 of 12 more that had been set aside as poorer tests. It grew a conducting nitride in 2 of 10 that did, and only from 450 °C. Of 28 that gave an oxide, another nitride or nothing, it wrongly grew the conductor in 11 (4 with that crowding), and nothing in 14. With O₂ or O₃ as the only co-reactant, all 12 processes of Co, Cu, Ni and W really gave oxides, but it gave the metal in 7. It was off by a mean 122 K (23% of the absolute temperature; +89 K with its sign) in 11 lowest reported temperatures of growth, most of all on the nitrides, against 79 K for guessing their median. In 11 temperatures of decomposition, many only bounds and none on Cu or Ni, it was off by 264 K (51%; +264 K), or 135 K (26%; +84 K) with graphite, against 66 K. Those figures count as 650 °C the 2 that didn't grow below that, and the 7 that didn't decompose (1 with graphite)."], "members": [{"member": "NiSi(010)", "note": "Any metal from the precursor by itself grows at this compound face's rates, though it would soon cover the face, so such growth may be false. The precursor's carbon has no sink in the model's main runs, so any that stays shuts the face, and limits the growth by assumption. A lack of deposition by the precursor alone, or a window's upper end, is therefore no sign that it's stable. In the other limit, if its carbon can also become graphite with no barrier, which may be too easy, the precursor alone still stops up to 650 °C in rev-vdW-DF2. Other residues, or fragments that don't reach bare C, can still shut the face, so that is no sign of stability either. Near or below the simulated amounts of Ni* and O*, DFT's layers rebuild the face or react, so their saturation is unsure, and a real face may go on reacting.", "rev-vdW-DF2": 0.0, "r²SCAN+rVV10": 0.0, "optB88-vdW": 0.0, "RPBE": 0.0}, {"member": "NiSi(111)", "note": "The precursor's carbon has no sink in the model's main runs, so any that stays shuts the face, and limits the growth by assumption. A lack of deposition by the precursor alone, or a window's upper end, is therefore no sign that it's stable. In the other limit, if its carbon can also become graphite with no barrier, which may be too easy, the precursor alone still stops up to 650 °C in rev-vdW-DF2. Other residues, or fragments that don't reach bare C, can still shut the face, so that is no sign of stability either. Near or below the simulated amounts of N* and O*, DFT's layers rebuild the face or react, so their saturation is unsure, and a real face may go on reacting.", "rev-vdW-DF2": 0.0, "r²SCAN+rVV10": 0.0, "optB88-vdW": 0.0, "RPBE": 0.0}, {"member": "NiSi₂(111)", "note": "Any metal from the precursor by itself grows at this compound face's rates, though it would soon cover the face, so such growth may be false. The precursor's carbon has no sink in the model's main runs, so any that stays shuts the face, and limits the growth by assumption. A lack of deposition by the precursor alone, or a window's upper end, is therefore no sign that it's stable. In the other limit, if its carbon can also become graphite with no barrier, which may be too easy, the precursor alone still stops up to 650 °C in rev-vdW-DF2. Other residues, or fragments that don't reach bare C, can still shut the face, so that is no sign of stability either. Near or below the simulated amounts of Cl*, N* and O*, DFT's layers rebuild the face or react, so their saturation is unsure, and a real face may go on reacting.", "rev-vdW-DF2": 0.0, "r²SCAN+rVV10": 0.0, "optB88-vdW": 0.0, "RPBE": 0.0}, {"member": "δ-Ni₂Si(100)", "note": "With shared crowding, 300 K. At 275 °C rev-vdW-DF2 favours solid C after NiCp(NO), by 0.43 eV an atom; and C after SiHCl3, by 0.47 eV an atom. The model keeps such atoms on top, for another dose to remove, so a real film may be less pure, or that solid. As the precursor lands, a ligand already lets go of much of its hold on the metal, so its binding includes that, and its first barriers aren't those of the whole molecule. Whether a search finds such a form is partly chance, and can make similar precursors' binding differ by over 2 eV. The precursor's carbon has no sink in the model's main runs, so any that stays shuts the face, and limits the growth by assumption. A lack of deposition by the precursor alone, or a window's upper end, is therefore no sign that it's stable. In the other limit, if its carbon can also become graphite with no barrier, which may be too easy, the precursor alone first goes on depositing at 475 °C in rev-vdW-DF2. Only bare C atoms and chains become graphite, so any other fragments can jam the face, and delay that by over 100 K. At 175 °C in rev-vdW-DF2; 325 °C in r²SCAN+rVV10; 175 °C in optB88-vdW the cycles don't settle, but swing, and their mean is given. Such swings need the model's uniform layer, and may not be real. Up to 400 °C the film is etched as NiCl2 in only some functionals (325 to 400 °C in RPBE), so that may be their error. At 325 °C that gas's vapour pressure is about 1e-2 Pa in rev-vdW-DF2, 1e-7 Pa in r²SCAN+rVV10, 1e-3 Pa in optB88-vdW and 1e8 Pa in RPBE. In rev-vdW-DF2 at 200 to 400 °C a dose converts or removes nearly all of the main solid in the one layer within reach, so with a deeper reach it might go on.", "rev-vdW-DF2": 275.0, "r²SCAN+rVV10": 250.0, "optB88-vdW": 250.0, "RPBE": 100.0}], "agreement": {"margin": 25.0, "all methods but RPBE": {"on_each_member's_sign": {"agree": 1, "disagree": 0, "too_close_to_tell": 3}, "on_each_pair's_order": {"agree": 3, "disagree": 0, "too_close_to_tell": 3}}, "all methods": {"on_each_member's_sign": {"agree": 1, "disagree": 0, "too_close_to_tell": 3}, "on_each_pair's_order": {"agree": 3, "disagree": 0, "too_close_to_tell": 3}}, "r²SCAN+rVV10 against rev-vdW-DF2": {"on_each_member's_sign": {"agree": 1, "disagree": 0, "too_close_to_tell": 3}, "on_each_pair's_order": {"agree": 3, "disagree": 0, "too_close_to_tell": 3}, "mean_difference": -6.25, "mean_absolute_difference_as_percent_of_the_mean_size": 9.1, "mean_absolute_difference_in_changes_between_members_as_percent_of_their_mean_size": 9.1}, "optB88-vdW against rev-vdW-DF2": {"on_each_member's_sign": {"agree": 1, "disagree": 0, "too_close_to_tell": 3}, "on_each_pair's_order": {"agree": 3, "disagree": 0, "too_close_to_tell": 3}, "mean_difference": -6.25, "mean_absolute_difference_as_percent_of_the_mean_size": 9.1, "mean_absolute_difference_in_changes_between_members_as_percent_of_their_mean_size": 9.1}, "RPBE against rev-vdW-DF2": {"on_each_member's_sign": {"agree": 1, "disagree": 0, "too_close_to_tell": 3}, "on_each_pair's_order": {"agree": 3, "disagree": 0, "too_close_to_tell": 3}, "mean_difference": -43.8, "mean_absolute_difference_as_percent_of_the_mean_size": 63.6, "mean_absolute_difference_in_changes_between_members_as_percent_of_their_mean_size": 63.6}}}]}